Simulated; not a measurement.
{"formula": "Cm", "space_group": "Fm-3m", "property": "orbital make-up of the electronic states", "method": {"name": "r²SCAN, with Löwdin's projections of the states", "program": "our DFT code", "known_error": "In our tests on 61 crystals, our DFT code and VASP agreed within 0.05 eV on a centre and 1 point on a share nine times in ten, but another choice of orbitals often changes a share by 10 to 60% of itself, and typically moves a centre by 0.1 eV, or by 0.3 for an early metal's d and 0.7 for a metal's p."}, "notes": ["Our DFT code projects the states on free atoms' orbitals, made orthogonal by Löwdin's method, and our own script averages over energy, so counts and shares are approximate.", "A shell's centre is the mean energy of the middle 80% of its filled states, over all its element's atoms, and its marks are the means around their 10% and 90% points. Its count includes its share of the bonds, so a formally empty shell has one too.", "Energies are from the Fermi level, and states are counted down to −12 eV, or −17 for Cm 6d. A shell may have gaps between its marks, so its centre is a mean and needn't be a level. Weight in a distant band can pull a mark far out, and the centre too.", "In reality the 5f states of Cm are much changed by spin–orbit coupling and by correlation, which are left out, so their figures are only a rough guide.", "Densities of states are of both spins, and are converged to about 5%, except beside narrow peaks and in dips. Those at the Fermi level are averaged over about 0.1 eV, so beside a steep edge they take in its tail.", "The rest of the states lies in shells that aren't named, such as most elements' outer s, or in no orbital, as between the atoms. Most metals' empty p shells aren't projected on, so their neighbours' counts and shares take in part of that weight.", "The d shell of Cm is wide enough to take in part of the neighbours' states, so its weight in the filled states and at the Fermi level can be too high.", "The remaining notes are on the crystal's structure and ground state.", "r²SCAN can choose the wrong magnetic order in a metal."], "caution": "The crystal's structure or ground state is in some doubt; see the notes after the results.", "structure": {"cell": {"a": 4.999}, "sites": [["Cm", "4a", 0, 0, 0]], "relaxed_in": "r²SCAN", "starting_structure": "a guess, made by putting other elements into another crystal's structure, with its cell estimated from like compounds, by learned potentials and a fit to DFT's volumes"}, "values": {"filled_shells": {"Cm 6d": {"electrons_per_atom": 2.2, "centre_eV": -1.18, "lower_mark_eV": -2.7, "upper_mark_eV": -0.2}, "Cm 5f": {"electrons_per_atom": 7.1, "centre_eV": -3.6, "lower_mark_eV": -3.7, "upper_mark_eV": -3.5}}, "states_at_the_fermi_level_per_eV_per_atom": 1.09, "mean_states_per_eV_per_atom_in_ranges_from_the_fermi_level": {"−1.5 to 0 eV": 1.11, "−0.3 to 0 eV": 1.5, "0 to 0.3 eV": 1.15, "0 to 1.5 eV": 1.74}, "shares_at_the_fermi_level_percent": {"Cm 6d": 80, "Cm 5f": 13, "the rest": 7}, "states_at_the_fermi_level_per_eV_per_atom_of_its_element": {"Cm 6d": 0.87, "Cm 5f": 0.14}}, "ground_state": {"method": "r²SCAN", "program": "our DFT code", "energy_above_hull_meV_per_atom": 0, "magnetic_order": "antiferromagnetic"}, "notes_on_the_results": {"notes": ["Within 1.5 eV of the Fermi level the density of states, per eV and atom and averaged over about 0.1 eV, is highest (5.68) at the upper end of that range. Within 1.5 eV of the Fermi level it is lowest (0.85) at −0.55 eV.", "The remaining notes are on the crystal's structure and ground state.", "In its magnetic order, a distortion strains the crystal by up to 0.8%, which is averaged out in the structure that is given."]}, "run_times": {"this_property": ["Our DFT code, r²SCAN single point with density of states (4 atoms, 8×8×8 k-mesh, 15×15×15 k-mesh for the density of states, spin-polarised): 17 s on 16 vCPUs (Intel Xeon)."]}}